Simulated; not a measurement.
{"material": "P6₃/mmc AuSn(10-11) on P-4m2 Ga₂AsP(100) [zincblende (110)]", "family": "metals on semiconductors and insulators", "design": {"substrate": "Ga2AsP", "film": "AuSn", "fit": 1}, "method": "One abrupt interface between two stoichiometric slabs in vacuum, at 0 K, with the film strained to the substrate. Indices are on the axes of each space group's standard setting. Each crystal was relaxed beforehand in r²SCAN+rVV10 in VASP. The learned potential PET-MAD ranked its faces and endings, and with D3 chose the arrangement, and but for magnetic metals and some other magnets set the film's thinning and inner displacements and each slab's far face, which DFT holds as they are. r²SCAN+rVV10 in our DFT code (PAW, 480 eV, dipole correction) relaxed up to 6 Å on each side of the interface, and the same atoms of each slab alone, for up to three pairs of endings. The values are those of the pair with the highest work of separation less the cost of its two cuts, which is the potential's less what the bare slabs gain in DFT. Band edges are those of the unstrained bulk crystals in HSE06, plus any spin–orbit shift from r²SCAN in VASP, lined up by the atoms' potentials in each slab's middle, and followed to the interface along any field there.", "check_against_measurements": {"summary": "The barriers were compared with published measurements on 249 pairs, whatever face was measured and with a pair's two barriers related by its measured gap, and were 0.45 eV off for electrons and 0.53 for holes (root mean square), with the largest misses on wide gaps. Their differences between two substrates under one metal beat predicting none, though for electrons only narrowly without the gaps of over 5 eV, but those between two metals on one substrate didn't: they were 0.44 eV off against 0.38, though 70% of those measured at 0.2 eV or more had the right sign. The works were compared with those of 62 pairs, mostly from liquid drops on ceramics or glass and then raised by 28% (the median by which the solid metals' calculated surface energies exceed their liquids' measured surface tensions), and were 0.76 J/m² too high on average, most of all on nitrides, SiC and diamond, and their differences were worse than predicting none (1.04 against 0.54 J/m²). The dipole is unchecked. Where two metals' barriers were calculated to differ by 0.65 eV or more, the measured difference was typically a third of that, so a ranking of metals is the calculation's, and may not hold in real contacts. The 25 electron barriers that were calculated at 0.6 eV or less, with 1.5 eV or more for holes, were 0.5 eV too low on average. About a fifth of the library was added after this comparison: most of its magnets, ordered alloys and semimetals, every crystal of over 24 atoms, and those with Pr, Nd or a noble gas. Eleven electron barriers with those metals, seven of them Cr's, were then 0.77 eV off, or 0.43 without Cr on BN, which was 2.2 eV too low. Three more were stopped unfinished.", "properties": {"electron barrier": {"bar": "missed, with an error in a change of substrate of 0.63 eV, against a bar of 0.40 and 1.31 for predicting no change", "least_change_taken_as_resolved": "0.65 eV"}, "hole barrier": {"bar": "missed, with an error in a change of substrate of 0.80 eV, against a bar of 0.40 and 1.71 for predicting no change", "least_change_taken_as_resolved": "0.8 eV"}}, "failed": {"a barrier's change between two metals on one substrate": "an error of 0.44 eV, against a bar of 0.40 and 0.38 for predicting no change", "work of separation": "an error in a change of 1.04 J/m², against a bar of 0.45 and 0.54 for predicting no change"}}, "known_limit": "Against measurements of liquid metals on crystals with a gap, this method's works of separation did worse than predicting no change. They are those of ideal, clean faces, and can be many times the measured ones, above all on diamond, SiC and nitrides.", "warnings": ["Under this face, Ga₂AsP's ordered cell has planes with unlike shares of As and P, where a random alloy's are alike. So its bare levels and the values belong to this ordering and ending, and needn't be the alloy's.", "Ga₂AsP is a small ordered cell, which stands for a crystal whose mixed atoms are usually disordered. Its gap and band edges may differ from a random one's by a few tenths of an eV.", "Nothing tests how far the two crystals would react in time, or whether this interface could be grown. Other faces, endings or oxygen contents can give very different values."], "caution": "Some of these results are doubtful; see the notes after them.", "substrate": {"formula": "Ga2AsP", "space_group": "P-4m2", "lattice_lengths_A": [3.912, 3.912, 5.561], "face": "(100)", "cells_in_the_ending": 1, "outer_planes_before_relaxing": "GaP, GaAs at 2.0 Å", "on_the_relaxed_bare_face": "each element's outermost atom lies at a depth of 0.0 Å for P, 0.5 Å for Ga and 2.1 Å for As", "hse06_gap_eV": 1.76, "r2scan_rvv10_gap_without_spin_orbit_coupling_eV": 1.45, "spin_orbit_coupling_included": true, "bare_ionisation_energy_eV": 5.4, "bare_electron_affinity_eV": 3.64}, "film": {"formula": "AuSn", "space_group": "P6_3/mmc", "lattice_lengths_A": [4.334, 4.334, 5.586], "face": "(10-11)", "cells_in_the_ending": 1, "outer_planes_before_relaxing": "Au, AuSn at 1.4 Å, Sn at 1.8 Å", "on_the_relaxed_bare_face": "each element's outermost atom lies at a depth of 0.0 Å for Au and 1.0 Å for Sn", "note": "The lattice lengths are the unstrained crystal's, and the bare levels the strained film's.", "bare_work_function_eV": 4.62}, "fit": "3 cells of AuSn(10-11) on 4 of Ga₂AsP(100), with [2-1-1-3] along [011], in 87.0 Å² and 144 atoms; the film is strained by +4.6% and −4.9% in the plane and +0.8% along its normal", "values": {"electron_barrier_eV": 1.27, "hole_barrier_eV": 0.49, "work_of_separation_J_per_m2": 1.07, "shortest_distance_across_A": 2.39, "interface_dipole_eV": -0.28}, "standard_errors": {"work_of_separation_J_per_m2": 0.03, "electron_barrier_eV": 0.02, "hole_barrier_eV": 0.02, "interface_dipole_eV": 0.13, "shortest_distance_across_A": 0.09}, "definitions": {"electron_barrier_eV": "The substrate's conduction edge less the Fermi level.", "hole_barrier_eV": "The Fermi level less the substrate's valence edge.", "work_of_separation_J_per_m2": "The energy to part the interface into two relaxed slabs, with the film still strained.", "shortest_distance_across_A": "The shortest distance between an atom of the substrate and one of the film.", "interface_dipole_eV": "How far joining raises the film's levels against the substrate's, from where a common vacuum level puts them.", "standard_errors": "Rough allowances for tied endings, a field in a slab, charge in r²SCAN's bands or a semimetal's gap on the k-mesh. They aren't statistical, and leave out the method's own error."}, "search": ["the learned potential PET-MAD, with D3's dispersion, relaxed 64 placings of 4 pairs of endings, and has a work of separation of 1.07 J/m² for this one", "Ga₂AsP ends, before relaxing and in one cell of its face, in GaP, GaAs at 2.0 Å", "AuSn ends, before relaxing and in one cell of its face, in Au, AuSn at 1.4 Å, Sn at 1.8 Å", "Ga₂AsP's indices are on its ordered cell's axes, and its (100) is the (110) face of its parent zincblende"], "other_endings": ["in the same DFT with AuSn ending in AuSn, Sn at 0.5 Å, Au at 1.8 Å, which ranks 0.06 J/m² behind: electron barrier 1.22 eV, hole barrier 0.54 eV, dipole −0.53 eV and work of separation 1.00 J/m², with a bare work function of 4.32 eV for AuSn and Au–Ga nearest across (its joined cell's furthest atom, of Au, moved 2.06 Å; less sure, for a rearranged joined cell)", "in the same DFT with Ga₂AsP ending in GaAs, GaP at 2.0 Å and AuSn ending in AuSn, Sn at 0.5 Å, Au at 1.8 Å, which ranks 0.20 J/m² behind: electron barrier 1.20 eV, hole barrier 0.56 eV, dipole −0.50 eV and work of separation 0.86 J/m², with a bare ionisation energy of 5.38 eV for Ga₂AsP, a bare work function of 4.32 eV for AuSn and Au–Ga nearest across (its joined cell's furthest atom, of Au, moved 1.95 Å; less sure, for a rearranged joined cell)", "another pair of endings ties with the first, in this ranking or in the potential's alone, so its values could have come first"], "bonding": "shortest distance across 2.39 Å (Au–P, the film's atom first); contacts within 1.17 times their covalent radii and 0.7 Å of both atoms' shortest: Au–P 2.3 per nm² at 2.39–2.41 Å, Au–Ga 3.4 per nm² at 2.54–2.66 Å, Sn–P 1.1 per nm² at 2.57 Å, Sn–Ga 1.1 per nm² at 2.80 Å", "structure": {"cell_A": [[3.912, 5.561, 0.0], [-11.737, 5.561, 0.0], [0.0, 0.0, 48.0]], "symbols": "Ga As Ga P Ga As Ga P Ga As Ga P Ga As Ga P Ga As Ga P Ga As Ga P Ga As Ga P Ga As Ga P Ga As Ga P Ga As Ga P Ga As Ga P Ga As Ga P Ga As Ga P Ga As Ga P Ga As Ga P Ga As Ga P Ga As Ga P Ga As Ga P Ga As Ga P Ga As Ga P Ga As Ga P Ga As Ga P Ga As Ga P Ga As Ga P Sn Au Sn Au Sn Au Sn Au Sn Au Sn Au Sn Au Sn Au Sn Au Sn Au Sn Au Sn Au Sn Au Sn Au Sn Au Sn Au Sn Au Sn Au Sn Au Sn Au Sn Au Sn Au Sn Au Sn Au", "substrate_atoms": 96, "positions_from_the_learned_potential_A": [[-5.87, 10.11, 7.52], [-7.82, 5.73, 6.79], [-7.82, 7.0, 8.91], [-5.86, 8.34, 9.06], [-5.86, 9.71, 11.01], [-7.82, 5.6, 10.95], [-7.82, 7.0, 12.93], [-5.87, 8.34, 12.93], [-5.87, 9.68, 14.89], [-7.82, 5.56, 14.89], [-7.82, 7.0, 16.85], [-5.87, 8.34, 16.85], [-5.87, 9.68, 18.8], [-7.82, 5.56, 18.8], [-7.82, 7.0, 20.76], [-5.87, 8.34, 20.76], [-5.87, 9.68, 22.71], [-7.82, 5.56, 22.71], [-7.82, 7.0, 24.69], [-5.88, 8.35, 24.66], [-5.88, 9.76, 26.57], [-7.81, 5.55, 26.65], [-7.81, 6.96, 28.63], [-5.91, 8.33, 28.42], [-5.87, 4.55, 7.52], [-3.91, 5.73, 6.79], [-3.91, 7.0, 8.91], [-5.86, 2.78, 9.06], [-5.86, 4.15, 11.01], [-3.91, 5.6, 10.95], [-3.91, 7.0, 12.93], [-1.96, 8.34, 12.93], [-5.87, 4.12, 14.89], [-3.91, 5.56, 14.89], [-3.91, 7.0, 16.85], [-1.96, 8.34, 16.85], [-5.87, 4.12, 18.8], [-3.91, 5.56, 18.8], [-3.91, 7.0, 20.76], [-1.96, 8.34, 20.76], [-5.87, 4.12, 22.71], [-3.91, 5.56, 22.71], [-3.92, 7.0, 24.67], [-1.97, 8.34, 24.66], [-5.87, 4.07, 26.65], [-3.9, 5.48, 26.58], [-3.84, 7.2, 28.22], [-5.87, 2.91, 28.69], [1.96, 4.55, 7.52], [0.0, 0.17, 6.79], [0.01, 1.43, 8.91], [-9.78, 8.34, 9.06], [1.96, 4.15, 11.01], [0.0, 0.04, 10.95], [0.0, 1.44, 12.93], [1.96, 2.78, 12.93], [1.96, 4.12, 14.89], [0.0, 0.0, 14.89], [0.0, 1.44, 16.85], [1.96, 2.78, 16.85], [1.96, 4.12, 18.8], [0.0, 0.0, 18.8], [0.0, 1.44, 20.76], [1.96, 2.78, 20.76], [1.96, 4.12, 22.71], [0.0, 0.0, 22.71], [-0.0, 1.43, 24.69], [-9.78, 8.33, 24.64], [1.95, 4.15, 26.55], [-0.02, 0.04, 26.69], [-0.07, 1.52, 28.67], [-9.78, 8.33, 28.46], [-1.96, 4.55, 7.52], [0.0, 5.73, 6.79], [0.01, 7.0, 8.91], [-1.95, 2.78, 9.06], [-1.95, 4.15, 11.01], [0.0, 5.6, 10.95], [-0.0, 7.0, 12.93], [-1.96, 2.78, 12.93], [-1.96, 4.12, 14.89], [0.0, 5.56, 14.89], [-0.0, 7.0, 16.85], [-1.96, 2.78, 16.85], [-1.96, 4.12, 18.8], [0.0, 5.56, 18.8], [-0.0, 7.0, 20.76], [-1.96, 2.78, 20.76], [-1.96, 4.12, 22.71], [0.0, 5.56, 22.71], [-0.02, 6.98, 24.7], [-1.96, 2.75, 24.62], [-1.93, 4.07, 26.56], [-0.02, 5.55, 26.68], [-0.09, 6.99, 28.67], [-2.04, 2.82, 28.55], [0.46, 3.34, 41.21], [-8.44, 8.11, 40.9], [3.2, 5.26, 40.92], [-10.5, 6.68, 39.55], [-8.58, 8.07, 38.05], [3.27, 5.36, 37.94], [-5.73, 10.07, 37.85], [1.4, 4.04, 36.36], [3.32, 5.39, 34.86], [-0.48, 2.66, 34.91], [-9.48, 7.41, 34.75], [-7.46, 8.66, 33.19], [-0.41, 3.18, 32.09], [-9.59, 7.54, 31.95], [2.1, 4.31, 30.5], [-0.01, 0.56, 31.01], [-2.15, 7.05, 41.21], [0.68, 6.26, 40.9], [-3.32, 3.4, 40.92], [-1.38, 4.83, 39.55], [0.55, 6.21, 38.05], [-3.25, 3.5, 37.94], [-0.51, 2.66, 37.85], [-1.21, 7.75, 36.36], [-3.15, 3.6, 34.99], [-2.94, 6.41, 34.69], [-0.3, 5.51, 34.51], [-2.32, 1.39, 33.17], [-2.92, 6.56, 31.85], [-0.03, 5.92, 31.03], [-4.06, 3.05, 31.69], [-2.28, 4.5, 30.24], [-8.67, 5.2, 41.21], [-5.84, 4.41, 40.9], [-5.93, 7.11, 40.92], [-3.98, 8.53, 39.55], [-5.97, 4.36, 38.05], [-5.85, 7.21, 37.94], [-3.12, 6.37, 37.85], [-7.73, 5.89, 36.36], [-5.67, 7.32, 35.09], [-5.72, 10.11, 34.86], [-6.88, 3.73, 34.72], [-5.02, 5.28, 33.31], [-9.5, 4.73, 32.01], [-6.74, 3.82, 31.83], [-6.99, 6.53, 31.25], [-4.81, 8.11, 30.54]], "relaxed_positions_A": [[-5.87, 10.11, 7.52], [-7.82, 5.73, 6.79], [-7.82, 7.0, 8.91], [-5.86, 8.34, 9.06], [-5.86, 9.71, 11.01], [-7.82, 5.6, 10.95], [-7.82, 7.0, 12.93], [-5.87, 8.34, 12.93], [-5.87, 9.68, 14.89], [-7.82, 5.56, 14.89], [-7.82, 7.0, 16.85], [-5.87, 8.34, 16.85], [-5.87, 9.68, 18.8], [-7.82, 5.56, 18.8], [-7.82, 7.0, 20.76], [-5.87, 8.34, 20.76], [-5.87, 9.68, 22.71], [-7.82, 5.56, 22.71], [-7.8, 7.0, 24.69], [-5.86, 8.36, 24.67], [-5.85, 9.76, 26.58], [-7.79, 5.56, 26.67], [-7.78, 6.99, 28.66], [-5.87, 8.35, 28.43], [-5.87, 4.55, 7.52], [-3.91, 5.73, 6.79], [-3.91, 7.0, 8.91], [-5.86, 2.78, 9.06], [-5.86, 4.15, 11.01], [-3.91, 5.6, 10.95], [-3.91, 7.0, 12.93], [-1.96, 8.34, 12.93], [-5.87, 4.12, 14.89], [-3.91, 5.56, 14.89], [-3.91, 7.0, 16.85], [-1.96, 8.34, 16.85], [-5.87, 4.12, 18.8], [-3.91, 5.56, 18.8], [-3.91, 7.0, 20.76], [-1.96, 8.34, 20.76], [-5.87, 4.12, 22.71], [-3.91, 5.56, 22.71], [-3.91, 7.0, 24.67], [-1.95, 8.34, 24.66], [-5.86, 4.08, 26.64], [-3.88, 5.49, 26.6], [-3.81, 7.19, 28.27], [-5.82, 2.9, 28.66], [1.96, 4.55, 7.52], [0.0, 0.17, 6.79], [0.01, 1.43, 8.91], [-9.78, 8.34, 9.06], [1.96, 4.15, 11.01], [0.0, 0.04, 10.95], [0.0, 1.44, 12.93], [1.96, 2.78, 12.93], [1.96, 4.12, 14.89], [0.0, 0.0, 14.89], [0.0, 1.44, 16.85], [1.96, 2.78, 16.85], [1.96, 4.12, 18.8], [0.0, 0.0, 18.8], [0.0, 1.44, 20.76], [1.96, 2.78, 20.76], [1.96, 4.12, 22.71], [0.0, 0.0, 22.71], [0.0, 1.43, 24.68], [-9.77, 8.33, 24.64], [1.97, 4.13, 26.55], [-0.01, 0.04, 26.68], [-0.05, 1.51, 28.66], [-9.77, 8.33, 28.48], [-1.96, 4.55, 7.52], [0.0, 5.73, 6.79], [0.01, 7.0, 8.91], [-1.95, 2.78, 9.06], [-1.95, 4.15, 11.01], [0.0, 5.6, 10.95], [0.0, 7.0, 12.93], [-1.96, 2.78, 12.93], [-1.96, 4.12, 14.89], [0.0, 5.56, 14.89], [0.0, 7.0, 16.85], [-1.96, 2.78, 16.85], [-1.96, 4.12, 18.8], [0.0, 5.56, 18.8], [0.0, 7.0, 20.76], [-1.96, 2.78, 20.76], [-1.96, 4.12, 22.71], [0.0, 5.56, 22.71], [-0.01, 6.98, 24.7], [-1.96, 2.75, 24.63], [-1.92, 4.06, 26.57], [0.0, 5.53, 26.67], [-0.06, 6.97, 28.65], [-2.03, 2.78, 28.53], [0.44, 3.37, 41.22], [-8.47, 8.15, 40.9], [3.18, 5.29, 40.93], [-10.53, 6.71, 39.56], [-8.6, 8.1, 38.06], [3.25, 5.39, 37.95], [-5.75, 10.11, 37.86], [1.38, 4.07, 36.37], [3.28, 5.43, 34.81], [-0.5, 2.69, 34.93], [-9.48, 7.45, 34.76], [-7.46, 8.64, 33.2], [-0.44, 3.21, 32.1], [-9.63, 7.54, 31.96], [2.07, 4.33, 30.51], [-0.03, 0.57, 31.02], [-2.17, 7.08, 41.22], [0.66, 6.29, 40.9], [-3.34, 3.44, 40.93], [-1.4, 4.86, 39.56], [0.53, 6.25, 38.06], [-3.27, 3.54, 37.95], [-0.53, 2.69, 37.86], [-1.23, 7.78, 36.37], [-3.17, 3.62, 34.99], [-2.92, 6.45, 34.65], [-0.29, 5.56, 34.48], [-2.36, 1.47, 33.14], [-2.91, 6.55, 31.84], [-0.07, 5.93, 31.04], [-4.15, 3.07, 31.62], [-2.29, 4.46, 30.21], [-8.69, 5.23, 41.22], [-5.86, 4.44, 40.9], [-5.95, 7.14, 40.93], [-4.0, 8.57, 39.56], [-5.99, 4.39, 38.06], [-5.88, 7.24, 37.95], [-3.14, 6.4, 37.86], [-7.75, 5.93, 36.37], [-5.67, 7.36, 35.08], [-5.77, 10.17, 34.85], [-6.91, 3.75, 34.78], [-5.01, 5.26, 33.36], [-9.54, 4.72, 31.99], [-6.81, 3.82, 31.95], [-7.0, 6.52, 31.31], [-4.82, 8.05, 30.58]], "largest_force_eV_per_A": 0.017}, "notes_on_the_results": {"warnings": ["The joined cell has rearranged, moving an atom of Sn in AuSn by 1.2 Å, and another search could end elsewhere."]}, "run_times": ["structure search with the learned potential PET-MAD and D3 (144 atoms): 395 s on 16 vCPUs (AMD EPYC).", "r²SCAN+rVV10 potentials and edges of a bulk crystal in our DFT code (4 atoms): 7 s on 16 vCPUs (Intel Xeon).", "HSE06 band edges of a bulk crystal in our DFT code (4 atoms): 6 s on 16 vCPUs (AMD EPYC).", "r²SCAN+rVV10 relaxation of a slab in our DFT code, 7 runs (48 to 144 atoms): 84 to 1,347 s each on 16 vCPUs (Intel Xeon).", "r²SCAN+rVV10 single point of a slab in our DFT code, 3 runs (144 atoms): 387 to 651 s each on 60 vCPUs (Intel Xeon).", "r²SCAN+rVV10 single point of a slab in our DFT code, 4 runs (48 to 96 atoms): 185 to 580 s each on 16 vCPUs (Intel Xeon)."]}